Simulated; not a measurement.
{"material": "Cmce Ga(001) on C2/c Bi₂Se₃O₁₀(110)", "family": "metals on semiconductors and insulators", "design": {"substrate": "Bi2Se3O10", "film": "Ga", "fit": 1}, "method": "One abrupt interface between two stoichiometric slabs in vacuum, at 0 K, with the film strained to the substrate. Indices are on the axes of each space group's standard setting. Each crystal was relaxed beforehand in r²SCAN+rVV10 in VASP. The learned potential PET-MAD ranked its faces and endings, and with D3 chose the arrangement, and but for magnetic metals and some other magnets set the film's thinning and inner displacements and each slab's far face, which DFT holds as they are. r²SCAN+rVV10 in our DFT code (PAW, 480 eV, dipole correction) relaxed up to 6 Å on each side of the interface, and the same atoms of each slab alone, for up to three pairs of endings. The values are those of the pair with the highest work of separation less the cost of its two cuts, which is the potential's less what the bare slabs gain in DFT. Band edges are those of the unstrained bulk crystals in HSE06, plus any spin–orbit shift, lined up by the atoms' potentials in each slab's middle, and followed to the interface along any field there. The spin–orbit shifts of Bi₂Se₃O₁₀ are HSE06's own, on that build. They're how far the whole zone's edges move, against the mean potential, when the coupling is turned on.", "check_against_measurements": {"summary": "The barriers were compared with published measurements on 249 pairs, whatever face was measured and with a pair's two barriers related by its measured gap, and were 0.45 eV off for electrons and 0.53 for holes (root mean square), with the largest misses on wide gaps. Their differences between two substrates under one metal beat predicting none, though for electrons only narrowly without the gaps of over 5 eV, but those between two metals on one substrate didn't: they were 0.44 eV off against 0.38, though 70% of those measured at 0.2 eV or more had the right sign. The works were compared with those of 62 pairs, mostly from liquid drops on ceramics or glass and then raised by 28% (the median by which the solid metals' calculated surface energies exceed their liquids' measured surface tensions), and were 0.76 J/m² too high on average, most of all on nitrides, SiC and diamond, and their differences were worse than predicting none (1.04 against 0.54 J/m²). The dipole is unchecked. Where two metals' barriers were calculated to differ by 0.65 eV or more, the measured difference was typically a third of that, so a ranking of metals is the calculation's, and may not hold in real contacts. The 25 electron barriers that were calculated at 0.6 eV or less, with 1.5 eV or more for holes, were 0.5 eV too low on average. About a fifth of the library was added after this comparison: most of its magnets, ordered alloys and semimetals, every crystal of over 24 atoms, and those with Pr, Nd or a noble gas. Eleven electron barriers with those metals, seven of them Cr's, were then 0.77 eV off, or 0.43 without Cr on BN, which was 2.2 eV too low. Three more were stopped unfinished.", "properties": {"electron barrier": {"bar": "missed, with an error in a change of substrate of 0.63 eV, against a bar of 0.40 and 1.31 for predicting no change", "least_change_taken_as_resolved": "0.65 eV"}, "hole barrier": {"bar": "missed, with an error in a change of substrate of 0.80 eV, against a bar of 0.40 and 1.71 for predicting no change", "least_change_taken_as_resolved": "0.8 eV"}}, "failed": {"a barrier's change between two metals on one substrate": "an error of 0.44 eV, against a bar of 0.40 and 0.38 for predicting no change", "work of separation": "an error in a change of 1.04 J/m², against a bar of 0.45 and 0.54 for predicting no change"}}, "known_limit": "Against measurements of liquid metals on crystals with a gap, this method's works of separation did worse than predicting no change. They are those of ideal, clean faces, and can be many times the measured ones, above all on diamond, SiC and nitrides. Our DFT code often warns that a k-mesh, which is shifted off Γ, lacks the crystal's symmetry. For 107 bulk crystals with that warning, the HSE06 gaps were within 0.1 eV of VASP's. Its effect on the slabs is untested.", "warnings": ["Only those faces of Bi₂Se₃O₁₀ that have small cells were tried, so it may have one of lower energy.", "Nothing tests how far the two crystals would react in time, or whether this interface could be grown. Other faces, endings or oxygen contents can give very different values."], "caution": "Some of these results are doubtful; see the notes after them.", "substrate": {"formula": "Bi2Se3O10", "space_group": "C2/c", "lattice_lengths_A": [15.754, 7.417, 8.029], "face": "(110)", "cells_in_the_ending": 1, "outer_planes_before_relaxing": "O, O at 0.3 Å, Se at 0.6 Å, O at 1.0 Å (the cut goes through a plane of O₂, and leaves it partly filled, with O)", "on_the_relaxed_bare_face": "each element's outermost atom lies at a depth of 0.0 Å for O, 0.4 Å for Se and 1.9 Å for Bi", "hse06_gap_eV": 4.45, "r2scan_rvv10_gap_without_spin_orbit_coupling_eV": 3.95, "spin_orbit_coupling_included": true, "bare_ionisation_energy_eV": 7.98, "bare_electron_affinity_eV": 3.53}, "film": {"formula": "Ga", "space_group": "Cmce", "lattice_lengths_A": [4.465, 7.564, 4.483], "face": "(001)", "cells_in_the_ending": 1, "outer_planes_before_relaxing": "Ga, Ga at 0.8 Å, Ga at 2.2 Å, Ga at 3.0 Å", "note": "The lattice lengths are the unstrained crystal's, and the bare levels the strained film's.", "bare_work_function_eV": 4.26}, "fit": "8 cells of Ga(001) on 2 of Bi₂Se₃O₁₀(110), with [110] along [1-10], in 131.0 Å² and 276 atoms; the film is strained by +1.7% and −4.7% in the plane and +1.0% along its normal", "values": {"electron_barrier_eV": 0.9, "hole_barrier_eV": 3.55, "work_of_separation_J_per_m2": 0.45, "shortest_distance_across_A": 1.95, "interface_dipole_eV": -0.17}, "standard_errors": {}, "definitions": {"electron_barrier_eV": "The substrate's conduction edge less the Fermi level.", "hole_barrier_eV": "The Fermi level less the substrate's valence edge.", "work_of_separation_J_per_m2": "The energy to part the interface into two relaxed slabs, with the film still strained.", "shortest_distance_across_A": "The shortest distance between an atom of the substrate and one of the film.", "interface_dipole_eV": "How far joining raises the film's levels against the substrate's, from where a common vacuum level puts them."}, "search": ["the learned potential PET-MAD, with D3's dispersion, relaxed 32 placings, and has a work of separation of 0.53 J/m² for this one", "Bi₂Se₃O₁₀ ends, before relaxing and in one cell of its face, in O, O at 0.3 Å, Se at 0.6 Å, O at 1.0 Å (the cut goes through a plane of O₂, and leaves it partly filled, with O)", "Ga ends, before relaxing and in one cell of its face, in Ga, Ga at 0.8 Å, Ga at 2.2 Å, Ga at 3.0 Å"], "other_endings": [], "bonding": "shortest distance across 1.95 Å (Ga–O, the film's atom first); contacts within 1.17 times their covalent radii and 0.7 Å of both atoms' shortest: Ga–O 3.8 per nm² at 1.95–2.08 Å, Ga–Bi 2.3 per nm² at 2.83–2.95 Å", "structure": {"cell_A": [[-3.039, 8.159, 0.0], [-13.018, -8.159, 0.0], [0.0, 0.0, 48.0]], "symbols": "O O Se O Bi Se O O O O Se O O O Bi Bi O O O Se O O O O Se Bi O Se O O O O Se O Bi Se O O O O Se O O O Bi Bi O O O Se O O O O Se Bi O Se O O O O Se O Bi Se O O O O Se O O O Bi Bi O O O Se O O O O Se Bi O Se O O O O Se O Bi Se O O O O Se O O O Bi Bi O O O Se O O O O Se Bi O Se O O O O Se O Bi Se O O O O Se O O O Bi Bi O O O Se O O O O Se Bi O Se O O O O Se O Bi Se O O O O Se O O O Bi Bi O O O Se O O O O Se Bi O Se O O Ga Ga Ga Ga Ga Ga Ga Ga Ga Ga Ga Ga Ga Ga Ga Ga Ga Ga Ga Ga Ga Ga Ga Ga Ga Ga Ga Ga Ga Ga Ga Ga Ga Ga Ga Ga Ga Ga Ga Ga Ga Ga Ga Ga Ga Ga Ga Ga Ga Ga Ga Ga Ga Ga Ga Ga Ga Ga Ga Ga Ga Ga Ga Ga Ga Ga Ga Ga Ga Ga Ga Ga Ga Ga Ga Ga Ga Ga Ga Ga Ga Ga Ga Ga Ga Ga Ga Ga Ga Ga Ga Ga Ga Ga Ga Ga", "substrate_atoms": 180, "positions_from_the_learned_potential_A": [[-1.88, 3.97, 7.32], [-7.41, 4.83, 7.94], [-5.93, -2.82, 7.74], [-4.75, 4.72, 8.6], [-3.01, 3.43, 9.2], [-5.07, 6.4, 8.75], [-3.49, 0.77, 9.09], [-3.56, 6.99, 9.18], [-6.11, -0.12, 9.09], [-6.4, -2.96, 9.48], [-4.95, 0.8, 9.82], [-0.91, 2.33, 9.88], [-5.36, 2.4, 9.82], [-5.97, 6.28, 10.24], [-6.91, 4.25, 10.39], [-7.16, -1.37, 10.91], [-3.29, 4.76, 11.2], [-0.87, 0.13, 11.56], [-5.0, 0.24, 11.38], [-1.03, 1.76, 11.43], [-5.05, -2.7, 11.98], [-7.87, 2.53, 12.25], [-5.62, 4.17, 12.3], [-2.55, 2.01, 12.01], [-4.02, 4.43, 12.74], [-3.19, -0.47, 12.82], [-4.12, 6.11, 13.26], [-8.06, 4.95, 13.66], [-6.81, -0.14, 13.66], [-6.68, -2.99, 13.97], [-4.39, 1.03, 13.98], [-4.26, -1.81, 14.29], [-6.05, 1.26, 14.3], [-1.96, 0.1, 14.69], [-2.93, 6.66, 15.11], [-2.03, 1.76, 15.28], [-3.68, 4.23, 15.62], [-8.4, 1.88, 15.65], [-6.42, 3.77, 15.86], [-5.97, 0.76, 15.99], [-5.05, 4.41, 16.53], [-6.11, -2.19, 16.58], [-5.13, 6.05, 16.73], [-2.79, 1.45, 16.79], [-3.91, -0.52, 17.03], [-7.16, 1.93, 17.52], [-0.25, -0.03, 17.77], [-8.97, 3.53, 17.83], [-4.96, 3.6, 17.98], [-6.02, -2.99, 18.02], [-5.1, 0.66, 18.57], [-4.65, -2.36, 18.7], [-2.67, -0.47, 18.91], [-2.4, 5.34, 18.93], [-1.01, -0.34, 19.28], [-3.15, 2.91, 19.45], [-1.08, 1.32, 19.86], [-5.02, 0.16, 20.26], [-6.81, 3.23, 20.27], [-6.68, 0.38, 20.58], [-4.39, 4.4, 20.59], [-4.26, 1.56, 20.89], [-6.05, 4.63, 20.9], [-1.96, 3.47, 21.3], [-7.88, 1.85, 21.69], [-2.1, 5.1, 21.9], [-3.54, 7.64, 22.45], [-5.4, -2.84, 22.28], [-3.16, -1.14, 22.64], [-5.98, 4.09, 22.6], [-1.87, -0.37, 23.35], [-6.15, 1.2, 23.39], [-2.15, 1.27, 23.29], [-2.79, 4.75, 23.42], [-3.81, 2.81, 23.79], [-7.01, 5.32, 24.08], [-8.17, 3.28, 24.29], [-5.84, -1.26, 24.46], [-1.75, -0.98, 24.87], [-6.01, 0.39, 24.81], [-5.18, 4.08, 25.35], [-4.66, 0.96, 25.53], [-2.62, 2.83, 25.61], [-7.36, 0.38, 25.75], [-9.13, 2.92, 25.62], [-2.84, 6.8, 26.78], [-8.92, 4.44, 26.48], [-5.27, 3.71, 27.01], [-6.42, 4.88, 27.52], [-3.86, 4.48, 27.71], [-6.87, -4.19, 7.32], [-12.4, -3.33, 7.94], [-13.96, -2.82, 7.74], [-9.74, -3.44, 8.6], [-8.0, -4.72, 9.2], [-10.06, -1.76, 8.75], [-11.52, 0.77, 9.09], [-8.55, -1.16, 9.18], [-14.14, -0.12, 9.09], [-14.42, -2.96, 9.48], [-12.98, 0.8, 9.82], [-8.94, 2.33, 9.88], [-10.35, -5.76, 9.82], [-10.96, -1.88, 10.24], [-11.9, -3.91, 10.39], [-15.19, -1.37, 10.91], [-8.28, -3.4, 11.2], [-8.9, 0.13, 11.56], [-13.03, 0.24, 11.38], [-9.06, 1.76, 11.43], [-13.07, -2.7, 11.98], [-12.86, -5.63, 12.25], [-10.61, -3.99, 12.3], [-10.58, 2.01, 12.01], [-9.01, -3.73, 12.74], [-11.22, -0.47, 12.82], [-9.11, -2.05, 13.26], [-13.05, -3.21, 13.66], [-14.83, -0.14, 13.66], [-14.71, -2.99, 13.97], [-12.42, 1.03, 13.98], [-12.29, -1.81, 14.29], [-11.03, -6.9, 14.3], [-9.98, 0.1, 14.69], [-7.92, -1.5, 15.11], [-10.06, 1.76, 15.28], [-8.67, -3.93, 15.62], [-13.39, -6.27, 15.65], [-11.4, -4.39, 15.86], [-14.0, 0.76, 15.99], [-10.04, -3.75, 16.53], [-14.14, -2.19, 16.58], [-10.12, -2.11, 16.73], [-10.82, 1.45, 16.79], [-11.94, -0.52, 17.03], [-12.15, -6.23, 17.52], [-8.28, -0.03, 17.77], [-13.96, -4.63, 17.83], [-9.95, -4.55, 17.98], [-14.05, -2.99, 18.02], [-13.13, 0.66, 18.57], [-12.68, -2.36, 18.7], [-10.7, -0.47, 18.91], [-7.39, -2.82, 18.93], [-9.04, -0.34, 19.28], [-11.18, 2.91, 19.45], [-9.11, 1.32, 19.86], [-13.05, 0.16, 20.26], [-11.8, -4.93, 20.27], [-14.71, 0.38, 20.58], [-9.38, -3.75, 20.59], [-12.29, 1.56, 20.89], [-11.03, -3.53, 20.9], [-9.98, 3.47, 21.3], [-12.96, -6.28, 21.68], [-6.98, -2.98, 21.73], [-8.67, -0.52, 22.36], [-13.45, -2.88, 22.29], [-11.39, -0.94, 22.64], [-10.97, -4.04, 22.58], [-10.02, -0.33, 23.28], [-11.08, -6.8, 23.36], [-10.13, 1.29, 23.52], [-7.94, -3.19, 23.18], [-9.1, -5.35, 23.27], [-12.41, -2.91, 24.2], [-13.23, -4.98, 24.33], [-14.02, -1.14, 24.42], [-9.79, -1.15, 24.74], [-13.92, 0.45, 24.75], [-10.16, -4.21, 24.98], [-12.47, 0.97, 25.31], [-7.68, -4.78, 25.16], [-12.1, -7.44, 25.86], [-13.98, -5.0, 25.9], [-7.87, -2.27, 25.23], [-13.93, -3.32, 26.1], [-9.81, -4.66, 26.61], [-11.4, -4.56, 27.21], [-9.18, -3.06, 27.07], [-3.17, 7.03, 40.54], [-3.49, 4.56, 40.68], [-14.95, 0.32, 38.62], [-2.93, 3.69, 38.02], [-15.36, -1.05, 36.41], [-2.72, 4.84, 35.61], [-15.06, 0.25, 34.18], [-3.06, 3.56, 33.35], [-15.22, -0.81, 31.68], [-2.59, 4.94, 31.17], [-12.42, -7.78, 29.2], [-2.99, 3.3, 29.06], [-1.65, 2.96, 40.54], [-1.97, 0.48, 40.68], [-13.43, -3.76, 38.62], [-1.41, -0.38, 38.02], [-13.84, -5.13, 36.41], [-1.21, 0.76, 35.61], [-13.54, -3.83, 34.18], [-1.45, -0.55, 33.27], [-13.84, -5.14, 31.92], [-1.31, 0.77, 30.92], [-13.65, -3.98, 29.57], [-1.91, -0.33, 28.49], [-4.52, -0.1, 40.54], [-4.84, -2.58, 40.68], [-3.29, 1.34, 38.62], [-7.32, 4.71, 38.02], [-3.7, -0.03, 36.41], [-4.08, -2.3, 35.61], [-3.4, 1.27, 34.18], [-7.45, 4.57, 33.37], [-3.65, 0.06, 31.84], [-4.23, -2.22, 31.07], [-3.88, 0.98, 29.21], [-8.16, 4.39, 28.27], [-6.04, 3.98, 40.54], [-6.36, 1.5, 40.68], [-4.81, 5.41, 38.62], [-5.8, 0.63, 38.02], [-5.22, 4.05, 36.41], [-5.6, 1.78, 35.61], [-4.92, 5.35, 34.18], [-5.88, 0.48, 33.34], [-5.29, 4.15, 31.85], [-5.46, 1.86, 31.08], [-4.82, 5.95, 30.1], [-6.53, 0.48, 29.09], [-7.4, -3.16, 40.54], [-10.76, 2.52, 40.68], [-6.16, -1.72, 38.62], [-10.2, 1.65, 38.02], [-6.57, -3.09, 36.41], [-9.99, 2.8, 35.61], [-6.28, -1.79, 34.18], [-10.23, 1.47, 33.36], [-6.57, -3.04, 31.88], [-9.98, 2.82, 31.17], [-6.39, -1.96, 29.41], [-10.78, 1.22, 29.02], [-8.92, 0.92, 40.54], [-9.24, -1.56, 40.68], [-7.68, 2.35, 38.62], [-8.68, -2.42, 38.02], [-8.09, 0.99, 36.41], [-8.47, -1.28, 35.61], [-7.79, 2.29, 34.18], [-8.78, -2.58, 33.35], [-7.96, 1.17, 31.7], [-8.31, -1.19, 31.06], [-8.36, 2.09, 29.17], [-9.15, -2.73, 29.05], [-10.27, -6.22, 40.54], [-13.63, -0.54, 40.68], [-9.04, -4.78, 38.62], [-13.07, -1.4, 38.02], [-12.49, 2.01, 36.41], [-12.87, -0.26, 35.61], [-9.15, -4.85, 34.18], [-13.16, -1.56, 33.32], [-12.47, 1.99, 32.0], [-12.68, -0.23, 31.02], [-9.24, -5.09, 29.72], [-13.8, -1.58, 28.94], [-11.79, -2.14, 40.54], [-12.11, -4.62, 40.68], [-10.56, -0.7, 38.62], [-11.55, -5.48, 38.02], [-10.97, -2.07, 36.41], [-11.35, -4.34, 35.61], [-10.67, -0.77, 34.18], [-11.68, -5.63, 33.39], [-10.82, -1.91, 31.78], [-11.3, -4.26, 31.18], [-11.24, -1.25, 29.08], [-11.76, -5.48, 28.87]], "relaxed_positions_A": [[-1.88, 3.97, 7.32], [-7.41, 4.83, 7.94], [-5.93, -2.82, 7.74], [-4.75, 4.72, 8.6], [-3.01, 3.43, 9.2], [-5.07, 6.4, 8.75], [-3.49, 0.77, 9.09], [-3.56, 6.99, 9.18], [-6.11, -0.12, 9.09], [-6.4, -2.96, 9.48], [-4.95, 0.8, 9.82], [-0.91, 2.33, 9.88], [-5.36, 2.4, 9.82], [-5.97, 6.28, 10.24], [-6.91, 4.25, 10.39], [-7.16, -1.37, 10.91], [-3.29, 4.76, 11.2], [-0.87, 0.13, 11.56], [-5.0, 0.24, 11.38], [-1.03, 1.76, 11.43], [-5.05, -2.7, 11.98], [-7.87, 2.53, 12.25], [-5.62, 4.17, 12.3], [-2.55, 2.01, 12.01], [-4.02, 4.43, 12.74], [-3.19, -0.47, 12.82], [-4.12, 6.11, 13.26], [-8.06, 4.95, 13.66], [-6.81, -0.14, 13.66], [-6.68, -2.99, 13.97], [-4.39, 1.03, 13.98], [-4.26, -1.81, 14.29], [-6.05, 1.26, 14.3], [-1.96, 0.1, 14.69], [-2.93, 6.66, 15.11], [-2.03, 1.76, 15.28], [-3.68, 4.23, 15.62], [-8.4, 1.88, 15.65], [-6.42, 3.77, 15.86], [-5.97, 0.76, 15.99], [-5.05, 4.41, 16.53], [-6.11, -2.19, 16.58], [-5.13, 6.05, 16.73], [-2.79, 1.45, 16.79], [-3.91, -0.52, 17.03], [-7.16, 1.93, 17.52], [-0.25, -0.03, 17.77], [-8.97, 3.53, 17.83], [-4.96, 3.6, 17.98], [-6.02, -2.99, 18.02], [-5.1, 0.66, 18.57], [-4.65, -2.36, 18.7], [-2.67, -0.47, 18.91], [-2.4, 5.34, 18.93], [-1.01, -0.34, 19.28], [-3.15, 2.91, 19.45], [-1.08, 1.32, 19.86], [-5.02, 0.16, 20.26], [-6.81, 3.23, 20.27], [-6.68, 0.38, 20.58], [-4.39, 4.4, 20.59], [-4.26, 1.56, 20.89], [-6.05, 4.63, 20.9], [-1.96, 3.47, 21.3], [-7.88, 1.85, 21.74], [-2.07, 5.12, 21.9], [-3.53, 7.66, 22.43], [-5.39, -2.81, 22.27], [-3.14, -1.18, 22.55], [-6.0, 4.08, 22.58], [-1.89, -0.38, 23.3], [-6.1, 1.12, 23.24], [-2.17, 1.26, 23.19], [-2.79, 4.79, 23.4], [-3.82, 2.83, 23.77], [-7.0, 5.33, 24.1], [-8.18, 3.3, 24.29], [-5.78, -1.23, 24.54], [-1.84, -0.97, 24.81], [-6.02, 0.42, 24.74], [-5.16, 4.1, 25.24], [-4.71, 1.1, 25.45], [-2.59, 2.8, 25.54], [-7.42, 0.48, 25.59], [-9.12, 2.94, 25.65], [-2.81, 6.9, 27.03], [-8.92, 4.47, 26.46], [-5.3, 3.78, 26.93], [-6.42, 5.0, 27.32], [-3.87, 4.5, 27.59], [-6.87, -4.19, 7.32], [-12.4, -3.33, 7.94], [-13.96, -2.82, 7.74], [-9.74, -3.44, 8.6], [-8.0, -4.72, 9.2], [-10.06, -1.76, 8.75], [-11.52, 0.77, 9.09], [-8.55, -1.16, 9.18], [-14.14, -0.12, 9.09], [-14.42, -2.96, 9.48], [-12.98, 0.8, 9.82], [-8.94, 2.33, 9.88], [-10.35, -5.76, 9.82], [-10.96, -1.88, 10.24], [-11.9, -3.91, 10.39], [-15.19, -1.37, 10.91], [-8.28, -3.4, 11.2], [-8.9, 0.13, 11.56], [-13.03, 0.24, 11.38], [-9.06, 1.76, 11.43], [-13.07, -2.7, 11.98], [-12.86, -5.63, 12.25], [-10.61, -3.99, 12.3], [-10.58, 2.01, 12.01], [-9.01, -3.73, 12.74], [-11.22, -0.47, 12.82], [-9.11, -2.05, 13.26], [-13.05, -3.21, 13.66], [-14.83, -0.14, 13.66], [-14.71, -2.99, 13.97], [-12.42, 1.03, 13.98], [-12.29, -1.81, 14.29], [-11.03, -6.9, 14.3], [-9.98, 0.1, 14.69], [-7.92, -1.5, 15.11], [-10.06, 1.76, 15.28], [-8.67, -3.93, 15.62], [-13.39, -6.27, 15.65], [-11.4, -4.39, 15.86], [-14.0, 0.76, 15.99], [-10.04, -3.75, 16.53], [-14.14, -2.19, 16.58], [-10.12, -2.11, 16.73], [-10.82, 1.45, 16.79], [-11.94, -0.52, 17.03], [-12.15, -6.23, 17.52], [-8.28, -0.03, 17.77], [-13.96, -4.63, 17.83], [-9.95, -4.55, 17.98], [-14.05, -2.99, 18.02], [-13.13, 0.66, 18.57], [-12.68, -2.36, 18.7], [-10.7, -0.47, 18.91], [-7.39, -2.82, 18.93], [-9.04, -0.34, 19.28], [-11.18, 2.91, 19.45], [-9.11, 1.32, 19.86], [-13.05, 0.16, 20.26], [-11.8, -4.93, 20.27], [-14.71, 0.38, 20.58], [-9.38, -3.75, 20.59], [-12.29, 1.56, 20.89], [-11.03, -3.53, 20.9], [-9.98, 3.47, 21.3], [-12.95, -6.27, 21.75], [-6.99, -2.98, 21.78], [-8.63, -0.49, 22.32], [-13.43, -2.88, 22.27], [-11.33, -0.95, 22.59], [-10.97, -4.07, 22.56], [-9.97, -0.37, 23.27], [-11.07, -6.88, 23.27], [-10.07, 1.26, 23.56], [-7.89, -3.2, 23.25], [-9.08, -5.42, 23.37], [-12.36, -2.97, 24.21], [-13.23, -5.04, 24.21], [-13.98, -1.19, 24.42], [-9.75, -1.24, 24.68], [-13.91, 0.42, 24.69], [-10.28, -4.39, 24.97], [-12.42, 0.97, 25.13], [-7.7, -4.8, 25.22], [-12.02, -7.4, 25.82], [-13.94, -5.1, 25.81], [-7.83, -2.32, 25.39], [-13.83, -3.42, 26.02], [-9.89, -4.77, 26.63], [-11.48, -4.66, 27.22], [-9.31, -3.14, 26.98], [-3.23, 7.11, 40.53], [-3.55, 4.64, 40.66], [-15.01, 0.39, 38.61], [-2.99, 3.77, 38.0], [-15.42, -0.97, 36.4], [-2.79, 4.91, 35.59], [-15.12, 0.32, 34.16], [-3.14, 3.62, 33.32], [-15.4, -0.92, 31.87], [-2.7, 4.92, 31.08], [-12.23, -7.88, 29.48], [-2.97, 3.31, 28.94], [-1.71, 3.03, 40.53], [-2.03, 0.56, 40.66], [-13.49, -3.69, 38.61], [-1.47, -0.31, 38.0], [-13.9, -5.05, 36.4], [-1.27, 0.83, 35.59], [-13.6, -3.76, 34.16], [-1.6, -0.47, 33.3], [-13.94, -5.06, 31.93], [-1.29, 0.83, 31.02], [-13.71, -3.97, 29.52], [-1.85, -0.3, 28.69], [-4.58, -0.03, 40.53], [-4.9, -2.5, 40.66], [-3.35, 1.41, 38.61], [-7.38, 4.79, 38.0], [-3.76, 0.04, 36.4], [-4.14, -2.23, 35.59], [-3.46, 1.34, 34.16], [-7.54, 4.65, 33.3], [-3.75, 0.09, 31.77], [-4.26, -2.2, 30.95], [-3.92, 1.04, 29.09], [-8.08, 4.54, 28.33], [-6.1, 4.05, 40.53], [-6.42, 1.58, 40.66], [-4.87, 5.49, 38.61], [-5.86, 0.71, 38.0], [-5.28, 4.12, 36.4], [-5.66, 1.85, 35.59], [-4.98, 5.42, 34.16], [-5.95, 0.55, 33.3], [-5.39, 4.15, 31.87], [-5.51, 1.89, 31.04], [-4.87, 5.78, 29.98], [-6.46, 0.53, 28.91], [-7.46, -3.09, 40.53], [-10.82, 2.6, 40.66], [-6.23, -1.65, 38.61], [-10.26, 1.73, 38.0], [-6.64, -3.01, 36.4], [-10.05, 2.87, 35.59], [-6.34, -1.72, 34.16], [-10.26, 1.54, 33.31], [-6.65, -2.95, 31.84], [-10.02, 2.91, 31.1], [-6.57, -1.91, 29.33], [-10.63, 1.41, 28.92], [-8.98, 0.99, 40.53], [-9.3, -1.48, 40.66], [-7.74, 2.43, 38.61], [-8.74, -2.35, 38.0], [-8.15, 1.06, 36.4], [-8.53, -1.21, 35.59], [-7.86, 2.36, 34.16], [-8.86, -2.52, 33.27], [-8.03, 1.25, 31.68], [-8.41, -1.08, 31.05], [-8.23, 2.21, 29.12], [-9.15, -2.71, 29.01], [-10.33, -6.15, 40.53], [-13.69, -0.46, 40.66], [-9.1, -4.71, 38.61], [-13.13, -1.33, 38.0], [-12.55, 2.08, 36.4], [-12.93, -0.19, 35.59], [-9.21, -4.78, 34.16], [-13.22, -1.5, 33.28], [-12.51, 2.02, 32.0], [-12.9, -0.16, 30.96], [-9.27, -5.09, 29.68], [-13.53, -1.63, 28.76], [-11.85, -2.07, 40.53], [-12.17, -4.54, 40.66], [-10.62, -0.63, 38.61], [-11.61, -5.41, 38.0], [-11.03, -1.99, 36.4], [-11.41, -4.27, 35.59], [-10.73, -0.7, 34.16], [-11.73, -5.56, 33.31], [-10.98, -1.83, 31.79], [-11.34, -4.17, 31.11], [-11.06, -1.03, 29.15], [-11.82, -5.53, 28.94]], "largest_force_eV_per_A": 0.071}, "notes_on_the_results": {"warnings": ["Bi₂Se₃O₁₀'s bare levels, and so the dipole, are those of its partly filled plane, and may be far from a real surface's. So may the line-up, where the crystals hardly bond.", "The joined cell has rearranged, moving an atom of O in Bi₂Se₃O₁₀ by 1.3 Å, and another search could end elsewhere.", "The comparison with measurements had no search of the whole zone, and took every spin–orbit shift from r²SCAN, so it doesn't test how the edges of Bi₂Se₃O₁₀ are found here."]}, "run_times": ["structure search with the learned potential PET-MAD and D3 (276 atoms): 1,184 s on 16 vCPUs (AMD EPYC).", "r²SCAN+rVV10 potentials and edges of a bulk crystal in our DFT code (30 atoms): 12 s on 16 vCPUs (AMD EPYC).", "HSE06 band edges of a bulk crystal in our DFT code (30 atoms): 10 s on 60 vCPUs (AMD EPYC).", "r²SCAN+rVV10 relaxation of a slab in our DFT code, 3 runs (96 to 276 atoms): 114 to 1,777 s each on 16 vCPUs (AMD EPYC).", "r²SCAN+rVV10 single point of a slab in our DFT code (276 atoms): 333 s on 60 vCPUs (Intel Xeon).", "r²SCAN+rVV10 single point of a slab in our DFT code, 2 runs (96 to 180 atoms): 72 to 281 s each on 16 vCPUs (AMD EPYC).", "HSE06 band edges of Bi₂Se₃O₁₀, at listed points and over the zone, in our DFT code (30 atoms): 31 s on 16 vCPUs (Intel Xeon).", "HSE06 band edges of Bi₂Se₃O₁₀ over the zone, without and with spin–orbit coupling, each started from r²SCAN, in our DFT code (30 atoms): 659 s on 16 vCPUs (Intel Xeon)."]}